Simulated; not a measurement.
{"series": "Adsorption of SiMe3(OEt) on Si(100)", "what_changes": "how the surface is ended", "about": "These values are gathered from the members' own records, and the series may have further members that aren't given here. A pair of members is compared in the methods that have both. The methods disagree on it if two put it in opposite orders, each by more than any stated margin, and it's otherwise too close to tell if one is within that margin. Signs are counted likewise. A percentage is null where the mean size is within the margin. Agreement between methods doesn't show that they're right.", "quantities": [{"quantity": "adsorption energy, in eV", "methods_and_checks": ["Plane-wave PAW DFT, with one adsorbate in a periodic slab's cell. A learned potential proposed the poses, r²SCAN+rVV10 relaxed the best, and the other functionals took its lowest structure, which they relaxed again on metals and left as it was elsewhere, so another form may be lower in them. Each value is for the lowest structure found in which the adsorbate stays whole, counted from the clean slab and the free adsorbate, and is negative for binding. A member that reacted in every start, or in effect in its lowest structure, is missing. Reactions weren't searched for and no barrier was calculated, so a member with no remark on a lower product may be only metastable too. Members can also differ in their cell, as each one's coverage shows, and unlike surfaces in their slab's thickness and in how fully they're ended."], "members": [{"member": "Si(100)-(2×1), with one Cl on each dimer atom", "note": "0.8 per nm²; no bond to the surface; its class is unchecked against measurements", "r²SCAN+rVV10": -0.42, "rev-vdW-DF2": -0.38, "RPBE-D3": -0.38, "HSE06-D3": -0.45, "ωB97M-V": -0.46}, {"member": "Si(100)-(2×1), with one H on each dimer atom", "note": "0.8 per nm²; no bond to the surface; its class is unchecked against measurements", "r²SCAN+rVV10": -0.39, "rev-vdW-DF2": -0.4, "RPBE-D3": -0.4, "HSE06-D3": -0.53, "ωB97M-V": -0.5}, {"member": "Si(100)-(2×1), with one OH and one H on each dimer, and every OH on the same side of the row", "note": "0.8 per nm²; hydrogen-bonded; counted from a metastable form of the clean slab; its class is unchecked against measurements", "r²SCAN+rVV10": -0.74, "rev-vdW-DF2": -0.71, "RPBE-D3": -0.68, "HSE06-D3": -0.77, "ωB97M-V": -0.75}], "agreement": {"margin": 0.05, "all methods": {"on_each_member's_sign": {"agree": 3, "disagree": 0}, "on_each_pair's_order": {"agree": 2, "disagree": 0, "too_close_to_tell": 1}}, "rev-vdW-DF2 against r²SCAN+rVV10": {"on_each_member's_sign": {"agree": 3, "disagree": 0}, "on_each_pair's_order": {"agree": 2, "disagree": 0, "too_close_to_tell": 1}, "mean_difference": 0.02, "mean_absolute_difference_as_percent_of_the_mean_size": 5.2, "mean_absolute_difference_in_changes_between_members_as_percent_of_their_mean_size": 14.3}, "RPBE-D3 against r²SCAN+rVV10": {"on_each_member's_sign": {"agree": 3, "disagree": 0}, "on_each_pair's_order": {"agree": 2, "disagree": 0, "too_close_to_tell": 1}, "mean_difference": 0.03, "mean_absolute_difference_as_percent_of_the_mean_size": 7.1, "mean_absolute_difference_in_changes_between_members_as_percent_of_their_mean_size": 20.0}, "HSE06-D3 against r²SCAN+rVV10": {"on_each_member's_sign": {"agree": 3, "disagree": 0}, "on_each_pair's_order": {"agree": 2, "disagree": 0, "too_close_to_tell": 1}, "mean_difference": -0.0667, "mean_absolute_difference_as_percent_of_the_mean_size": 12.9, "mean_absolute_difference_in_changes_between_members_as_percent_of_their_mean_size": 31.4}, "ωB97M-V against r²SCAN+rVV10": {"on_each_member's_sign": {"agree": 3, "disagree": 0}, "on_each_pair's_order": {"agree": 2, "disagree": 0, "too_close_to_tell": 1}, "mean_difference": -0.0533, "mean_absolute_difference_as_percent_of_the_mean_size": 10.3, "mean_absolute_difference_in_changes_between_members_as_percent_of_their_mean_size": 28.6}}}]}